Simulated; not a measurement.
{"formula": "LaYRh4Si4", "space_group": "P4/mmm", "property": "Bader charges", "method": {"name": "r²SCAN, with Bader's analysis of the density", "program": "our DFT code", "known_error": "In our tests on over 100 crystals, our DFT code's and VASP's mean charges of an element differed by 0.01 e in the median, and by about 0.3 e at most, in perchlorates, where our DFT code's match a calculation with all the electrons."}, "notes": ["Sites are numbered by element in the order of the structure's list, and are given only where an element's atoms differ by 0.05 e or more.", "A Bader charge is not an oxidation state: in a salt it's usually smaller, and in an alloy it also counts how the atoms share the space.", "Our own script averages the atoms' charges, and gives any maximum of the density on a bond between two like atoms of a non-metal or metalloid to those atoms.", "Electrons between the atoms, as in an electride, count as an atom's unless the density has a maximum there."], "structure": {"cell": {"a": 4.078, "c": 10.19}, "sites": [["La", "1a", 0, 0, 0], ["Y", "1d", 0.5, 0.5, 0.5], ["Rh", "4i", 0, 0.5, 0.2568], ["Si", "2g", 0, 0, 0.3809], ["Si", "2h", 0.5, 0.5, 0.135]], "relaxed_in": "r²SCAN", "starting_structure": "a guess, made by putting other elements into another crystal's structure, and relaxing or resizing it with learned potentials"}, "values": {"mean_charges_e": {"La": 1.55, "Y": 1.78, "Rh": -1.03, "Si": 0.2}, "charges_of_unlike_sites_e": {"Si1": 0.17, "Si2": 0.23}, "mean_basin_volumes_Å3": {"La": 20.2, "Y": 14.8, "Rh": 19.0, "Si": 14.6}}, "ground_state": {"method": "r²SCAN", "program": "our DFT code", "energy_above_hull_meV_per_atom": 1, "magnetic_order": "none"}, "run_times": {"this_property": ["Our DFT code, r²SCAN single point with Bader charges (10 atoms, 576 k-points): 48 s on 4 vCPUs (AMD EPYC)."]}}